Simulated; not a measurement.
{"material": "LaPd2Si2", "structure_type": "space group I4/mmm", "space_group": "I4/mmm (139)", "method": "Plane-wave PAW DFT, on a perfect, fully ordered crystal. r²SCAN, PBEsol and RPBE each relaxed it at 0 K within its space group, and searched its primitive cell for a lower electronic or magnetic state. Each keeps its own lattice. The main method is r²SCAN, whose lattice and moments any further method takes, with no such search. Spin–orbit coupling is left out unless it's named. The values are thermal means at 295 K over the interpolated bands' Fermi surface, of both spins. ρλ is the resistivity times the mean free path if every state has the same path, and at equal specularity and reflection a lower one usually means that walls and grain boundaries cost less. Its mean is that of the mean conductivity. The ballistic conductance is per area of the named plane. Sheets are counted in the double-zone scheme where the space group sticks bands together. These values have no lab check of their own.", "conventional_cell_by_method": {"r²SCAN": {"a_A": 4.294, "c_A": 9.9238}, "PBEsol": {"a_A": 4.2423, "c_A": 9.9042}, "RPBE": {"a_A": 4.335, "c_A": 10.0512}}, "primitive_cell_in_r²SCAN": {"vectors_A": [[-2.147, 2.147, 4.9619], [2.147, -2.147, 4.9619], [2.147, 2.147, -4.9619]], "fractional_sites": [["La", 0.0, 0.0, 0.0], ["Pd", 0.75, 0.25, 0.5], ["Pd", 0.25, 0.75, 0.5], ["Si", 0.3785, 0.3785, 0.0], ["Si", 0.6215, 0.6215, 0.0]]}, "by_method": {"r²SCAN": {"rho_lambda_1e-16_ohm_m2": {"along a": 15.4, "along c": 8.58, "mean": 12.2}, "ballistic_conductance_1e15_S_m2": {"(001)": 0.735, "(100)": 0.524, "(110)": 0.514, "(101)": 0.585, "(111)": 0.545, "mean over all planes": 0.615}, "area_of_both_spins_per_A2": 25.1, "mean_speed_1e5_m_s": 6.79, "states_per_eV_and_atom": 0.448}, "PBEsol": {"rho_lambda_1e-16_ohm_m2": {"along a": 14.8, "along c": 8.49, "mean": 11.9}, "ballistic_conductance_1e15_S_m2": {"(001)": 0.745, "(100)": 0.541, "(110)": 0.532, "(101)": 0.603, "(111)": 0.565, "mean over all planes": 0.633}, "area_of_both_spins_per_A2": 25.8, "mean_speed_1e5_m_s": 6.22, "states_per_eV_and_atom": 0.505}, "RPBE": {"rho_lambda_1e-16_ohm_m2": {"along a": 15.8, "along c": 8.66, "mean": 12.4}, "ballistic_conductance_1e15_S_m2": {"(001)": 0.727, "(100)": 0.511, "(110)": 0.502, "(101)": 0.573, "(111)": 0.535, "mean over all planes": 0.604}, "area_of_both_spins_per_A2": 24.6, "mean_speed_1e5_m_s": 6.24, "states_per_eV_and_atom": 0.497}, "r²SCAN with spin–orbit coupling": {"rho_lambda_1e-16_ohm_m2": {"along a": 15.5, "along c": 8.69, "mean": 12.3}, "ballistic_conductance_1e15_S_m2": {"(001)": 0.726, "(100)": 0.519, "(110)": 0.511, "(101)": 0.579, "(111)": 0.542, "mean over all planes": 0.609}, "area_of_both_spins_per_A2": 24.8, "mean_speed_1e5_m_s": 6.71, "states_per_eV_and_atom": 0.45}, "LAK": {"rho_lambda_1e-16_ohm_m2": {"along a": 15.5, "along c": 8.58, "mean": 12.2}, "ballistic_conductance_1e15_S_m2": {"(001)": 0.734, "(100)": 0.524, "(110)": 0.511, "(101)": 0.583, "(111)": 0.542, "mean over all planes": 0.613}, "area_of_both_spins_per_A2": 25.0, "mean_speed_1e5_m_s": 7.0, "states_per_eV_and_atom": 0.425}, "TASK": {"rho_lambda_1e-16_ohm_m2": {"along a": 15.5, "along c": 8.61, "mean": 12.3}, "ballistic_conductance_1e15_S_m2": {"(001)": 0.732, "(100)": 0.526, "(110)": 0.512, "(101)": 0.581, "(111)": 0.54, "mean over all planes": 0.612}, "area_of_both_spins_per_A2": 25.0, "mean_speed_1e5_m_s": 7.44, "states_per_eV_and_atom": 0.402}, "HSE06": {"rho_lambda_1e-16_ohm_m2": {"along a": 15.6, "along c": 8.55, "mean": 12.3}, "ballistic_conductance_1e15_S_m2": {"(001)": 0.737, "(100)": 0.522, "(110)": 0.507, "(101)": 0.581, "(111)": 0.54, "mean over all planes": 0.612}, "area_of_both_spins_per_A2": 25.0, "mean_speed_1e5_m_s": 8.26, "states_per_eV_and_atom": 0.357}}, "mean_rho_lambda": {"range_across_methods_as_percent_of_their_mean": 4.6, "over_copper's_in_the_same_functional": {"r²SCAN": 1.85, "PBEsol": 1.82, "RPBE": 1.79, "r²SCAN with spin–orbit coupling": 1.87, "LAK": 1.86, "TASK": 1.86, "HSE06": 1.86}}, "sheets_in_r²SCAN_at_0_K_with_at_least_1_percent_of_the_area": [{"copies": 1, "form": "open", "percent_of_the_area": 49.0, "mean_speed_1e5_m_s": 6.67}, {"copies": 1, "form": "open", "percent_of_the_area": 25.0, "mean_speed_1e5_m_s": 5.96}, {"copies": 1, "form": "closed, around holes", "percent_of_the_area": 23.0, "mean_speed_1e5_m_s": 8.25}, {"copies": 4, "form": "closed, around holes", "percent_of_the_area": 3.2, "mean_speed_1e5_m_s": 4.52}], "percent_of_the_projected_states_within_0.1_eV_of_the_Fermi_level_in_r²SCAN": {"La s": 1, "La p": 1, "La d": 26, "La f": 3, "Pd s": 2, "Pd p": 3, "Pd d": 31, "Si s": 4, "Si p": 29, "Si d": 1}, "run_times": ["r²SCAN relaxation of the crystal, with a search for lower electronic states, in the DFT code (5 atoms): 442 s on 32 vCPUs (AMD EPYC 9755).", "PBEsol relaxation of the crystal, with a search for lower electronic states, in the DFT code (5 atoms): 179 s on 32 vCPUs (AMD EPYC).", "RPBE relaxation of the crystal, with a search for lower electronic states, in the DFT code (5 atoms): 289 s on 32 vCPUs (Intel Xeon).", "r²SCAN Fermi surface, in the DFT code (5 atoms): 42 s on 16 vCPUs (Intel Xeon 6975P-C).", "PBEsol Fermi surface, in the DFT code (5 atoms): 27 s on 16 vCPUs (AMD EPYC 9755).", "RPBE Fermi surface, in the DFT code (5 atoms): 22 s on 16 vCPUs (Intel Xeon 6975P-C).", "r²SCAN with spin–orbit coupling Fermi surface, in the DFT code (5 atoms): 119 s on 16 vCPUs (Intel Xeon).", "LAK Fermi surface, in the DFT code (5 atoms): 22 s on 16 vCPUs (AMD EPYC).", "TASK Fermi surface, in the DFT code (5 atoms): 40 s on 16 vCPUs (Intel Xeon).", "HSE06 Fermi surface, in the DFT code (5 atoms): 55 s on 16 vCPUs (Intel Xeon 6975P-C)."]}